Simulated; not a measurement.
{"formula": "AgRuF5", "space_group": "C2/c", "property": "magnetic ground state among collinear orders", "method": {"name": "r²SCAN", "program": "dft", "known_error": "On insulators without a U in our tests, it told rightly whether a magnet has a net moment or is an antiferromagnet in 124 of 135, missed measured ordered moments by 0.4 μB on average, and gave an order to 9 of 22 that really have none. Its competing phases and elements may have used any of our builds. Put on one zero, their energies agreed within 0.13 meV per atom in nine of ten, but about one magnetic run in fifty ended in another state."}, "notes": ["The moments are spins alone, and a site's is that within a sphere whose radius is about 0.4 of its atom's shortest bond. That holds only a third to three quarters of a 4d or 5d ion's spin.", "A label such as F2 counts that element's sites, in the structure's order."], "caution": "Some of these results are doubtful; see the notes after them.", "structure": {"cell": {"a": 8.91, "b": 10.148, "c": 6.214, "beta": 126.91}, "sites": [["Ag", "4e", 0, 0.1121, 0.25], ["Ru", "4c", 0.25, 0.25, 0], ["F", "4e", 0, 0.6672, 0.25], ["F", "8f", 0.1433, 0.0895, 0.0247], ["F", "8f", 0.256, 0.3084, 0.2925]], "relaxed_in": "r²SCAN", "starting_structure": "a guess, made by putting other elements into another crystal's structure, and relaxing or resizing it with learned potentials"}, "values": {"magnetic_order": "antiferromagnetic", "kind_of_order_is_decided_in_this_method": true, "net_moment_μB_per_formula_unit": 0.0, "site_moments_μB": {"Ru": [1.12, -1.12], "F2": [0.04, -0.04], "F3": [0.12, -0.12]}, "list_of_orders": [{"order": "the ground state's order (spins opposed in all of the Ru–Ru pairs at 3.59 Å, half at 5.96 Å, half at 6.77 Å and none at 6.80 Å)", "energy_meV_per_magnetic_atom": -24}, {"order": "spins opposed in all of the Ru–Ru pairs at 3.59 Å, none at 5.96 Å, all at 6.77 Å and all at 6.80 Å", "energy_meV_per_magnetic_atom": -24}, {"order": "spins opposed in all of the Ru–Ru pairs at 3.59 Å, all at 5.96 Å, none at 6.77 Å and all at 6.80 Å", "energy_meV_per_magnetic_atom": -22}, {"order": "spins opposed in half of the Ru–Ru pairs at 3.59 Å, half at 5.96 Å, all at 6.77 Å and half at 6.80 Å", "energy_meV_per_magnetic_atom": -13.0}, {"order": "parallel spins", "energy_meV_per_magnetic_atom": 0}]}, "ground_state": {"method": "r²SCAN", "program": "dft", "energy_above_hull_meV_per_atom": 0}, "notes_on_the_results": {"notes": ["By their coarse meshes of k-points, the list's energies can be several meV off.", "An estimate puts this formula's other structure higher. It rests on a stored DFT result in the DFT code's r²SCAN+rVV10, shifted by a fit to the scale of the DFT code's r²SCAN. Only the shift depends on a structure that a learned potential relaxed.", "Spins are opposed in all of the Ru–Ru pairs at 3.59 Å. The spins form alternating (111) layers, 3.1 Å apart.", "This is the lowest state found from nine collinear starts. The list's distances and energies, per Ru, are from rougher runs with fewer k-points, on the structure relaxed from parallel spins. With the two compared states relaxed and with the full k-points, this state lies 24 meV per Ru below parallel spins. The list leaves out further states, from −12.8 up.", "Without a U, the gap in r²SCAN of a compound with moments on an open d shell can be several times too narrow.", "The ground state leaves out spin–orbit coupling, which is strong on Ru, and can change or remove the moments, and with them the order and any gap."]}}